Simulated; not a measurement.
{"material": "F-43m BN(100) on Pa-3 RuS₂(100)", "family": "junctions of semiconductors and insulators", "design": {"substrate": "RuS2", "film": "BN F-43m", "fit": 1}, "method": "One abrupt interface between two stoichiometric slabs in vacuum, at 0 K, with the film strained to the substrate. Indices are on the axes of each space group's standard setting. Each crystal was relaxed beforehand in r²SCAN+rVV10 in VASP. The learned potential PET-MAD ranked its faces and endings, and with D3 chose the arrangement, and but for magnetic metals and some other magnets set the film's thinning and inner displacements and each slab's far face, which DFT holds as they are. r²SCAN+rVV10 in our DFT code (PAW, 480 eV, dipole correction) relaxed up to 6 Å on each side of the interface, and the same atoms of each slab alone, for up to three pairs of endings. The values are those of the pair whose joined cell has the lowest energy in that DFT, once their unlike far faces are allowed for. The joined cells have the same atoms, and what one far face costs more than another is taken from single points of the same method, on slabs as wide as one repeat of the ending, which have those far faces, as the potential relaxed them, under the same top. Band edges are those of the unstrained bulk crystals in HSE06, plus any spin–orbit shift, lined up by the atoms' potentials in each slab's middle, and followed to the interface along any field there. The spin–orbit shifts of RuS₂ are from r²SCAN in VASP.", "check_against_measurements": {"summary": "The valence offsets were compared with published measurements on 103 pairs, whatever face was measured, and the conduction offsets on 40, many of them derived from measured gaps. They were 0.91 and 0.93 eV off (root mean square). Half of the valence offsets were within 0.38 eV, but 19 missed by over 1 eV, and the worst by 3.9 eV. Sorted afterwards, those with a face that is said to be made neutral by a partly filled plane, or with a warning of a field, did no better than predicting no change, and those with a gap of over 6 eV were about 1.2 eV off. The work and the dipole are unchecked. About a fifth of the library was added after this comparison: most of its magnets, ordered alloys and semimetals, every crystal of over 24 atoms, and those with Pr, Nd or a noble gas.", "properties": {"valence offset": {"bar": "missed, with a mean error in a change of 0.92 eV, against a bar of 0.35 and 1.76 for predicting no change", "least_change_taken_as_resolved": "0.95 eV"}, "conduction offset": {"bar": "missed, with a mean error in a change of 0.70 eV, against a bar of 0.35 and 1.42 for predicting no change", "least_change_taken_as_resolved": "0.95 eV"}}}, "known_limit": "Our DFT code often warns that a k-mesh, which is shifted off Γ, lacks the crystal's symmetry. For 107 bulk crystals with that warning, the HSE06 gaps were within 0.1 eV of VASP's. Its effect on the slabs is untested.", "warnings": ["Nothing tests how far the two crystals would react in time, or whether this interface could be grown. Other faces, endings or oxygen contents can give very different values."], "caution": "Some of these results are doubtful; see the notes after them.", "substrate": {"formula": "RuS2", "space_group": "Pa-3", "lattice_lengths_A": [5.618, 5.618, 5.618], "face": "(100)", "cells_in_the_ending": 1, "outer_planes_before_relaxing": "S₂, Ru₂ at 0.6 Å, S₂ at 1.3 Å, S₂ at 2.8 Å", "on_the_relaxed_bare_face": "each element's outermost atom lies at a depth of 0.0 Å for S and 0.7 Å for Ru", "hse06_gap_eV": 1.74, "r2scan_rvv10_gap_without_spin_orbit_coupling_eV": 0.89, "spin_orbit_coupling_included": true, "bare_ionisation_energy_eV": 6.11, "bare_electron_affinity_eV": 4.36}, "film": {"formula": "BN", "space_group": "F-43m", "lattice_lengths_A": [3.611, 3.611, 3.611], "face": "(100)", "cells_in_the_ending": 2, "outer_planes_before_relaxing": "B, N₂ at 0.9 Å, B₂ at 1.8 Å, N₂ at 2.7 Å", "on_the_relaxed_bare_face": "each element's outermost atom lies at a depth of 0.0 Å for B and 0.4 Å for N", "note": "The lattice lengths are the unstrained crystal's, and the bare levels the strained film's.", "hse06_gap_eV": 5.79, "r2scan_rvv10_gap_without_spin_orbit_coupling_eV": 4.96, "spin_orbit_coupling_included": false, "bare_ionisation_energy_eV": null, "bare_electron_affinity_eV": null}, "fit": "10 cells of BN(100) on 2 of RuS₂(100), with [02-1] along [011], in 63.1 Å² and 256 atoms; the film is strained by −1.6% and −1.6% in the plane and +0.8% along its normal", "values": {"valence_offset_eV": -0.03, "conduction_offset_eV": 4.02, "work_of_separation_J_per_m2": null, "shortest_distance_across_A": 1.85, "interface_dipole_eV": null, "alignment": "between types I and II, as the two valence edges are nearly level"}, "standard_errors": {}, "definitions": {"valence_offset_eV": "The film's valence edge less the substrate's.", "conduction_offset_eV": "The film's conduction edge less the substrate's.", "work_of_separation_J_per_m2": "The energy to part the interface into two relaxed slabs, with the film still strained.", "shortest_distance_across_A": "The shortest distance between an atom of the substrate and one of the film.", "interface_dipole_eV": "How far joining raises the film's levels against the substrate's, from where a common vacuum level puts them."}, "search": ["RuS₂ ends, before relaxing and in one cell of its face, in S₂, Ru₂ at 0.6 Å, S₂ at 1.3 Å, S₂ at 2.8 Å", "BN(100) is made neutral by a partly filled outer plane, and ends, before relaxing and in 2 cells of its face, in B, N₂ at 0.9 Å, B₂ at 1.8 Å, N₂ at 2.7 Å"], "other_endings": null, "bonding": "shortest distance across 1.85 Å (B–S, the film's atom first); contacts within 1.17 times their covalent radii and 0.7 Å of both atoms' shortest: B–S 4.8 per nm² at 1.85–1.94 Å, B–Ru 3.2 per nm² at 2.08–2.14 Å", "structure": {"cell_A": [[5.618, 5.618, 0.0], [-5.618, 5.618, 0.0], [0.0, 0.0, 50.4]], "symbols": "S S Ru Ru S S S S Ru Ru S S S S Ru Ru S S S S Ru Ru S S S S Ru Ru S S S S Ru Ru S S S S Ru Ru S S S S Ru Ru S S S S Ru Ru S S S S Ru Ru S S S S Ru Ru S S S S Ru Ru S S S S Ru Ru S S S S Ru Ru S S S S Ru Ru S S S S Ru Ru S S B N N B B N N B B N N B B N N B B N N B B N N B B N N B B N N B B N N B B N N B B N N B B N N B B N N B B N N B B N N B B N N B B N N B B N N B B N N B B N N B B N N B B N N B B N N B B N N B B N N B B N N B B N N B B N N B B N N B B N N B B N N B B N N B B N N B B N N B B N N B B N N B B N N B B N N B B N N B B N N B", "substrate_atoms": 96, "positions_from_the_learned_potential_A": [[-2.18, 8.99, 7.05], [-0.63, 6.18, 7.04], [-0.03, 2.7, 7.75], [-2.77, 5.5, 7.75], [-3.44, 7.72, 8.25], [0.63, 4.91, 8.25], [3.43, 4.97, 9.82], [-0.62, 7.77, 9.82], [5.61, 5.61, 10.46], [-2.79, 8.42, 10.46], [-3.45, 6.25, 11.1], [0.64, 3.44, 11.1], [3.44, 3.44, 12.64], [-0.63, 6.25, 12.64], [0.0, 2.81, 13.27], [-2.81, 5.62, 13.27], [2.18, 2.18, 13.9], [0.63, 4.99, 13.9], [3.44, 4.99, 15.45], [-0.63, 7.8, 15.45], [0.0, 0.0, 16.08], [2.81, 2.81, 16.08], [-3.44, 6.25, 16.71], [0.63, 3.44, 16.71], [3.44, 3.44, 18.26], [-0.63, 6.25, 18.26], [0.0, 2.81, 18.89], [-2.81, 5.62, 18.89], [2.18, 2.18, 19.52], [0.63, 4.99, 19.52], [3.44, 4.99, 21.07], [-0.63, 7.8, 21.07], [0.0, 0.0, 21.7], [2.81, 2.81, 21.7], [-3.44, 6.25, 22.33], [0.63, 3.44, 22.33], [-2.17, 9.06, 23.87], [-0.63, 6.25, 23.89], [0.01, 2.81, 24.49], [-2.82, 5.62, 24.56], [2.18, 2.19, 25.13], [0.63, 4.98, 25.1], [3.44, 4.97, 26.67], [-0.67, 7.75, 26.75], [-0.0, 11.23, 27.19], [2.77, 2.8, 27.18], [-3.61, 6.39, 27.88], [0.65, 3.45, 27.88], [-2.18, 3.38, 7.05], [4.99, 6.18, 7.04], [-0.03, 8.31, 7.75], [2.85, 5.5, 7.75], [2.18, 7.72, 8.25], [0.63, 10.53, 8.25], [-2.18, 4.97, 9.82], [-0.62, 2.16, 9.82], [-0.01, 5.61, 10.46], [-2.79, 2.8, 10.46], [2.17, 6.25, 11.1], [0.64, 9.06, 11.1], [-2.18, 3.44, 12.64], [-0.63, 0.63, 12.64], [0.0, 8.43, 13.27], [2.81, 5.62, 13.27], [2.18, 7.8, 13.9], [-4.99, 4.99, 13.9], [-2.18, 4.99, 15.45], [-0.63, 2.18, 15.45], [0.0, 5.62, 16.08], [2.81, 8.43, 16.08], [2.18, 6.25, 16.71], [0.63, 9.06, 16.71], [-2.18, 3.44, 18.26], [-0.63, 0.63, 18.26], [0.0, 8.43, 18.89], [2.81, 5.62, 18.89], [2.18, 7.8, 19.52], [-4.99, 4.99, 19.52], [-2.18, 4.99, 21.07], [-0.63, 2.18, 21.07], [0.0, 5.62, 21.7], [2.81, 8.43, 21.7], [2.18, 6.25, 22.33], [0.63, 9.06, 22.33], [-2.19, 3.44, 23.9], [-0.63, 0.64, 23.87], [0.0, 8.43, 24.52], [2.8, 5.62, 24.49], [2.17, 7.78, 25.12], [0.62, 10.61, 25.14], [-2.14, 4.93, 26.83], [-0.62, 2.19, 26.73], [-0.05, 5.62, 27.38], [-2.75, 2.8, 27.38], [2.1, 6.23, 27.94], [0.74, 9.14, 27.82], [-1.91, 8.45, 43.36], [-0.23, 5.08, 42.96], [-1.35, 7.32, 42.96], [0.9, 5.64, 42.04], [-0.22, 7.89, 42.04], [0.33, 6.76, 41.13], [-1.9, 5.65, 41.13], [-1.91, 8.45, 40.22], [-0.78, 6.2, 40.22], [-0.22, 5.08, 39.32], [-1.35, 7.33, 39.32], [0.9, 5.64, 38.41], [-0.22, 7.89, 38.41], [0.34, 6.77, 37.5], [-1.91, 5.64, 37.5], [-1.91, 8.45, 36.59], [-0.79, 6.2, 36.59], [-0.22, 5.08, 35.68], [-1.35, 7.33, 35.68], [-2.47, 6.77, 34.77], [-0.22, 7.89, 34.77], [0.34, 6.77, 33.86], [-1.91, 5.64, 33.86], [-1.91, 8.45, 32.95], [-0.79, 6.2, 32.95], [-0.22, 5.06, 32.05], [-1.35, 7.34, 32.06], [-2.43, 6.78, 31.09], [-0.23, 7.89, 31.13], [0.3, 6.76, 30.29], [-1.78, 5.7, 30.22], [-0.64, 6.08, 29.39], [1.46, 7.33, 43.36], [3.14, 3.96, 42.96], [2.02, 6.2, 42.96], [4.27, 4.52, 42.04], [3.15, 6.77, 42.04], [3.7, 5.64, 41.13], [1.47, 4.52, 41.13], [1.46, 7.33, 40.22], [2.59, 5.08, 40.22], [3.15, 3.96, 39.32], [2.02, 6.2, 39.32], [4.27, 4.52, 38.41], [3.15, 6.77, 38.41], [3.71, 5.64, 37.5], [1.46, 4.52, 37.5], [1.46, 7.33, 36.59], [2.59, 5.08, 36.59], [3.15, 3.96, 35.68], [2.02, 6.2, 35.68], [0.9, 5.64, 34.77], [3.15, 6.77, 34.77], [3.71, 5.64, 33.86], [1.46, 4.52, 33.86], [1.46, 7.33, 32.97], [2.58, 5.08, 32.95], [3.15, 3.95, 32.06], [2.02, 6.21, 32.08], [0.9, 5.65, 31.14], [3.16, 6.77, 31.16], [3.69, 5.64, 30.28], [1.51, 4.56, 30.24], [2.52, 5.3, 29.59], [-3.04, 5.08, 43.36], [-1.35, 1.71, 42.96], [-2.47, 3.95, 42.96], [-0.22, 2.27, 42.04], [-1.35, 4.52, 42.04], [-0.8, 3.39, 41.13], [2.59, 7.89, 41.13], [-3.03, 5.08, 40.22], [-1.91, 2.83, 40.22], [-1.35, 1.71, 39.32], [-2.47, 3.96, 39.32], [-0.22, 2.27, 38.41], [-1.35, 4.52, 38.41], [-0.79, 3.4, 37.5], [2.59, 7.89, 37.5], [-3.03, 5.08, 36.59], [-1.91, 2.83, 36.59], [-1.35, 1.71, 35.68], [-2.47, 3.96, 35.68], [2.02, 9.01, 34.77], [-1.35, 4.52, 34.77], [-0.79, 3.4, 33.86], [2.59, 7.89, 33.86], [-3.03, 5.09, 32.95], [-1.9, 2.84, 32.95], [-1.33, 1.7, 32.06], [-2.47, 3.98, 32.06], [2.01, 9.01, 31.17], [-1.36, 4.51, 31.08], [-0.94, 3.33, 30.21], [2.6, 7.9, 30.34], [-2.08, 2.87, 29.41], [0.34, 3.96, 43.36], [-3.6, 6.21, 42.96], [0.9, 2.83, 42.96], [-2.47, 6.77, 42.04], [2.02, 3.4, 42.04], [-3.04, 7.89, 41.13], [0.35, 1.15, 41.13], [0.34, 3.96, 40.22], [1.46, 1.71, 40.22], [-3.59, 6.2, 39.32], [0.9, 2.83, 39.32], [-2.47, 6.77, 38.41], [2.02, 3.4, 38.41], [-3.03, 7.89, 37.5], [0.34, 1.15, 37.5], [0.34, 3.96, 36.59], [1.46, 1.71, 36.59], [-3.59, 6.2, 35.68], [0.9, 2.83, 35.68], [-0.22, 2.27, 34.77], [2.02, 3.4, 34.77], [-3.03, 7.89, 33.86], [0.34, 1.15, 33.86], [0.34, 3.95, 32.94], [1.46, 1.71, 32.93], [-3.58, 6.2, 32.04], [0.88, 2.85, 32.03], [-0.24, 2.26, 31.06], [2.03, 3.41, 31.09], [-3.05, 7.89, 30.24], [0.38, 1.15, 30.23], [-4.06, 7.17, 29.56], [4.83, 6.21, 43.36], [0.9, 8.45, 42.96], [-0.22, 10.69, 42.96], [2.02, 9.01, 42.04], [-4.72, 5.64, 42.04], [-4.17, 4.51, 41.13], [-0.78, 9.02, 41.13], [4.83, 6.21, 40.22], [0.34, 9.58, 40.22], [0.9, 8.45, 39.32], [-0.22, 10.7, 39.32], [2.02, 9.01, 38.41], [-4.72, 5.64, 38.41], [-4.16, 4.52, 37.5], [-0.79, 9.01, 37.5], [4.83, 6.2, 36.59], [0.34, 9.58, 36.59], [0.9, 8.45, 35.68], [-0.22, 10.7, 35.68], [4.27, 4.52, 34.77], [-4.72, 5.64, 34.77], [-4.16, 4.52, 33.86], [-0.79, 9.01, 33.86], [4.84, 6.2, 32.96], [0.33, 9.58, 32.96], [0.89, 8.44, 32.08], [-0.23, 10.71, 32.07], [4.26, 4.52, 31.13], [-4.72, 5.63, 31.12], [-4.18, 4.49, 30.29], [-0.77, 9.04, 30.28], [0.37, 9.47, 29.6]], "relaxed_positions_A": [[-2.18, 8.99, 7.05], [-0.63, 6.18, 7.04], [-0.03, 2.7, 7.75], [-2.77, 5.5, 7.75], [-3.44, 7.72, 8.25], [0.63, 4.91, 8.25], [3.43, 4.97, 9.82], [-0.62, 7.77, 9.82], [5.61, 5.61, 10.46], [-2.79, 8.42, 10.46], [-3.45, 6.25, 11.1], [0.64, 3.44, 11.1], [3.44, 3.44, 12.64], [-0.63, 6.25, 12.64], [0.0, 2.81, 13.27], [-2.81, 5.62, 13.27], [2.18, 2.18, 13.9], [0.63, 4.99, 13.9], [3.44, 4.99, 15.45], [-0.63, 7.8, 15.45], [0.0, 0.0, 16.08], [2.81, 2.81, 16.08], [-3.44, 6.25, 16.71], [0.63, 3.44, 16.71], [3.44, 3.44, 18.26], [-0.63, 6.25, 18.26], [0.0, 2.81, 18.89], [-2.81, 5.62, 18.89], [2.18, 2.18, 19.52], [0.63, 4.99, 19.52], [3.44, 4.99, 21.07], [-0.63, 7.8, 21.07], [0.0, 0.0, 21.7], [2.81, 2.81, 21.7], [-3.44, 6.25, 22.33], [0.63, 3.44, 22.33], [-2.16, 9.06, 23.86], [-0.63, 6.24, 23.89], [0.0, 2.81, 24.49], [-2.82, 5.61, 24.57], [2.19, 2.19, 25.13], [0.64, 4.98, 25.1], [3.43, 4.96, 26.66], [-0.66, 7.73, 26.72], [-0.03, 11.23, 27.21], [2.79, 2.8, 27.21], [-3.61, 6.39, 27.87], [0.65, 3.42, 27.94], [-2.18, 3.38, 7.05], [4.99, 6.18, 7.04], [-0.03, 8.31, 7.75], [2.85, 5.5, 7.75], [2.18, 7.72, 8.25], [0.63, 10.53, 8.25], [-2.18, 4.97, 9.82], [-0.62, 2.16, 9.82], [-0.01, 5.61, 10.46], [-2.79, 2.8, 10.46], [2.17, 6.25, 11.1], [0.64, 9.06, 11.1], [-2.18, 3.44, 12.64], [-0.63, 0.63, 12.64], [0.0, 8.43, 13.27], [2.81, 5.62, 13.27], [2.18, 7.8, 13.9], [-4.99, 4.99, 13.9], [-2.18, 4.99, 15.45], [-0.63, 2.18, 15.45], [0.0, 5.62, 16.08], [2.81, 8.43, 16.08], [2.18, 6.25, 16.71], [0.63, 9.06, 16.71], [-2.18, 3.44, 18.26], [-0.63, 0.63, 18.26], [0.0, 8.43, 18.89], [2.81, 5.62, 18.89], [2.18, 7.8, 19.52], [-4.99, 4.99, 19.52], [-2.18, 4.99, 21.07], [-0.63, 2.18, 21.07], [0.0, 5.62, 21.7], [2.81, 8.43, 21.7], [2.18, 6.25, 22.33], [0.63, 9.06, 22.33], [-2.18, 3.43, 23.88], [-0.64, 0.64, 23.86], [0.01, 8.42, 24.51], [2.81, 5.61, 24.48], [2.18, 7.78, 25.1], [0.63, 10.6, 25.14], [-2.11, 4.91, 26.82], [-0.62, 2.2, 26.71], [-0.05, 5.62, 27.38], [-2.74, 2.8, 27.37], [2.12, 6.24, 27.92], [0.72, 9.12, 27.8], [-1.93, 8.49, 43.4], [-0.24, 5.12, 43.0], [-1.36, 7.37, 43.0], [0.88, 5.68, 42.09], [-0.24, 7.93, 42.09], [0.31, 6.8, 41.17], [-1.92, 5.69, 41.17], [-1.92, 8.49, 40.26], [-0.8, 6.25, 40.26], [-0.24, 5.12, 39.36], [-1.36, 7.37, 39.36], [0.88, 5.68, 38.45], [-0.24, 7.93, 38.45], [0.32, 6.81, 37.54], [-1.92, 5.68, 37.54], [-1.92, 8.49, 36.63], [-0.8, 6.25, 36.63], [-0.24, 5.12, 35.72], [-1.36, 7.37, 35.72], [-2.49, 6.81, 34.81], [-0.24, 7.93, 34.81], [0.32, 6.81, 33.9], [-1.92, 5.68, 33.9], [-1.93, 8.5, 33.0], [-0.8, 6.24, 32.99], [-0.24, 5.11, 32.08], [-1.37, 7.38, 32.1], [-2.44, 6.81, 31.12], [-0.25, 7.92, 31.17], [0.3, 6.81, 30.31], [-1.78, 5.74, 30.24], [-0.62, 6.11, 29.38], [1.44, 7.37, 43.4], [3.13, 4.0, 43.0], [2.01, 6.24, 43.0], [4.25, 4.56, 42.09], [3.13, 6.81, 42.09], [3.68, 5.68, 41.17], [1.45, 4.57, 41.17], [1.45, 7.37, 40.26], [2.57, 5.12, 40.26], [3.13, 4.0, 39.36], [2.01, 6.25, 39.36], [4.25, 4.56, 38.45], [3.13, 6.81, 38.45], [3.69, 5.68, 37.54], [1.45, 4.56, 37.54], [1.45, 7.37, 36.63], [2.57, 5.12, 36.63], [3.13, 4.0, 35.72], [2.01, 6.25, 35.72], [0.88, 5.68, 34.81], [3.13, 6.81, 34.81], [3.69, 5.68, 33.9], [1.45, 4.56, 33.9], [1.45, 7.37, 33.01], [2.57, 5.12, 33.0], [3.13, 3.99, 32.09], [2.01, 6.25, 32.1], [0.89, 5.69, 31.17], [3.15, 6.81, 31.2], [3.69, 5.67, 30.28], [1.51, 4.6, 30.27], [2.52, 5.33, 29.58], [-3.05, 5.12, 43.4], [-1.37, 1.75, 43.0], [-2.49, 3.99, 43.0], [-0.24, 2.31, 42.09], [-1.36, 4.56, 42.09], [-0.81, 3.43, 41.17], [2.58, 7.94, 41.17], [-3.05, 5.12, 40.26], [-1.92, 2.88, 40.26], [-1.36, 1.75, 39.36], [-2.49, 4.0, 39.36], [-0.24, 2.31, 38.45], [-1.36, 4.56, 38.45], [-0.8, 3.44, 37.54], [2.57, 7.93, 37.54], [-3.05, 5.12, 36.63], [-1.92, 2.88, 36.63], [-1.36, 1.75, 35.72], [-2.49, 4.0, 35.72], [2.01, 9.06, 34.81], [-1.36, 4.56, 34.81], [-0.8, 3.44, 33.9], [2.57, 7.93, 33.9], [-3.05, 5.13, 33.0], [-1.92, 2.88, 33.0], [-1.35, 1.74, 32.11], [-2.49, 4.02, 32.1], [2.0, 9.06, 31.2], [-1.38, 4.55, 31.11], [-1.0, 3.34, 30.25], [2.62, 7.96, 30.37], [-2.11, 2.92, 29.35], [0.32, 4.0, 43.4], [-3.61, 6.25, 43.0], [0.88, 2.87, 43.0], [-2.49, 6.81, 42.09], [2.01, 3.44, 42.09], [-3.06, 7.93, 41.17], [0.33, 1.19, 41.17], [0.32, 4.0, 40.26], [1.45, 1.75, 40.26], [-3.61, 6.25, 39.36], [0.88, 2.88, 39.36], [-2.49, 6.81, 38.45], [2.01, 3.44, 38.45], [-3.05, 7.93, 37.54], [0.32, 1.19, 37.54], [0.32, 4.0, 36.63], [1.45, 1.75, 36.63], [-3.61, 6.25, 35.72], [0.88, 2.88, 35.72], [-0.24, 2.31, 34.81], [2.01, 3.44, 34.81], [-3.05, 7.93, 33.9], [0.32, 1.19, 33.9], [0.32, 4.0, 32.98], [1.45, 1.75, 32.97], [-3.59, 6.24, 32.07], [0.87, 2.89, 32.07], [-0.27, 2.3, 31.12], [2.01, 3.46, 31.14], [-3.1, 7.92, 30.27], [0.38, 1.21, 30.27], [-4.11, 7.27, 29.5], [4.81, 6.25, 43.4], [0.88, 8.5, 43.0], [-0.24, 10.74, 43.0], [2.01, 9.05, 42.09], [-4.73, 5.68, 42.09], [-4.18, 4.56, 41.17], [-0.79, 9.06, 41.17], [4.82, 6.25, 40.26], [0.32, 9.62, 40.26], [0.88, 8.49, 39.36], [-0.24, 10.74, 39.36], [2.01, 9.06, 38.45], [-4.73, 5.68, 38.45], [-4.17, 4.56, 37.54], [-0.8, 9.06, 37.54], [4.82, 6.25, 36.63], [0.32, 9.62, 36.63], [0.88, 8.49, 35.72], [-0.24, 10.74, 35.72], [4.25, 4.56, 34.81], [-4.73, 5.68, 34.81], [-4.17, 4.56, 33.9], [-0.8, 9.06, 33.9], [4.82, 6.24, 33.0], [0.32, 9.62, 33.0], [0.88, 8.48, 32.11], [-0.25, 10.75, 32.1], [4.25, 4.56, 31.17], [-4.74, 5.66, 31.16], [-4.23, 4.52, 30.3], [-0.79, 9.07, 30.3], [0.34, 9.49, 29.57]], "largest_force_eV_per_A": 0.216}, "notes_on_the_results": {"warnings": ["BN's bare levels, and so the dipole, are those of its partly filled plane, and may be far from a real surface's. So may the line-up, where the crystals hardly bond.", "The joined cell has next to no gap in r²SCAN, so the offsets depend on how the states there are filled.", "The comparison with measurements ranked the pairs of endings by their works of separation less the learned potential's costs of cutting their faces, and wasn't repeated with this ranking."], "why_null": "Values of bare_ionisation_energy_eV, bare_electron_affinity_eV, work_of_separation_J_per_m2, interface_dipole_eV and other_endings that aren't known to be sound are left out."}, "run_times": ["structure search with the learned potential PET-MAD and D3 (256 atoms): 753 s on 16 vCPUs (Intel Xeon).", "r²SCAN+rVV10 potentials and edges of a bulk crystal in our DFT code, 2 runs (2 to 12 atoms): 5 s each on 16 vCPUs (AMD EPYC).", "HSE06 band edges of a bulk crystal in our DFT code, 2 runs (2 to 12 atoms): 6 to 9 s each on 16 vCPUs (AMD EPYC).", "r²SCAN+rVV10 relaxation of a slab in our DFT code, 5 runs (96 to 256 atoms): 53 to 3,050 s each on 16 vCPUs (AMD EPYC, Intel Xeon).", "r²SCAN+rVV10 single point of a slab in our DFT code, 5 runs (96 to 256 atoms): 79 to 574 s each on 16 vCPUs (AMD EPYC, Intel Xeon).", "r²SCAN+rVV10 single points of two or three slabs that differ in their far faces, for the ranking, in our DFT code (32 to 36 atoms): 67 s on 16 vCPUs (Intel Xeon).", "HSE06 band edges of RuS₂, at listed points and over the zone, in our DFT code (12 atoms): 17 s on 16 vCPUs (Intel Xeon).", "HSE06 band edges of BN, at listed points and over the zone, in our DFT code (2 atoms): 7 s on 16 vCPUs (AMD EPYC)."]}